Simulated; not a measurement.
{"formula": "Ba10N5Cl4F", "space_group": "R-3m", "property": "Bader charges", "method": {"name": "r²SCAN+rVV10, with Bader's analysis of the density", "program": "our DFT code", "known_error": "In our tests on over 100 crystals, our DFT code's and VASP's mean charges of an element differed by 0.01 e in the median, and by about 0.3 e at most, in perchlorates, where our DFT code's match a calculation with all the electrons."}, "notes": ["A Bader charge is not an oxidation state: in a salt it's usually smaller, and in an alloy it also counts how the atoms share the space.", "Our own script averages the atoms' charges, and gives any maximum of the density on a bond between two like atoms of a non-metal or metalloid to those atoms.", "The remaining notes are on the crystal's structure and ground state.", "The gap in r²SCAN+rVV10 is typically 20 to 30% too narrow, by our tests."], "values": {"mean_charges_e": {"Ba": 1.36, "N": -1.86, "Cl": -0.85, "F": -0.9}, "mean_basin_volumes_Å3": {"Ba": 27.2, "N": 21.1, "Cl": 32.8, "F": 16.5}}, "structure": {"cell": {"a": 4.055, "c": 110.679}, "sites": [["Ba", "6c", 0, 0, 0.0555], ["Ba", "6c", 0, 0, 0.151], ["Ba", "6c", 0, 0, 0.2512], ["Ba", "6c", 0, 0, 0.3467], ["Ba", "6c", 0, 0, 0.4576], ["N", "3a", 0, 0, 0], ["N", "6c", 0, 0, 0.1957], ["N", "6c", 0, 0, 0.4021], ["Cl", "6c", 0, 0, 0.1032], ["Cl", "6c", 0, 0, 0.2989], ["F", "3b", 0, 0, 0.5]], "relaxed_in": "r²SCAN+rVV10", "starting_structure": "a guess, made by putting other elements into another crystal's structure, and relaxing or resizing it with learned potentials"}, "ground_state": {"method": "r²SCAN+rVV10", "program": "our DFT code", "energy_above_hull_meV_per_atom": 1, "magnetic_order": "none"}, "run_times": {"this_property": ["Our DFT code, r²SCAN+rVV10 single point with Bader charges (20 atoms, 100 k-points): 13 s on 16 vCPUs (AMD EPYC)."]}}